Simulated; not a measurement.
{"material": "Fm-3m ZrC(100) on R3m BaTiO₃(11-20)", "family": "metals on semiconductors and insulators", "design": {"substrate": "BaTiO3 R3m", "film": "ZrC", "fit": 1}, "method": "One abrupt interface between two stoichiometric slabs in vacuum, at 0 K, with the film strained to the substrate. Indices are on the axes of each space group's standard setting. Each crystal was relaxed beforehand in r²SCAN+rVV10 in VASP. The learned potential PET-MAD ranked its faces and endings, and with D3 chose the arrangement, and but for magnetic metals and some other magnets set the film's thinning and inner displacements and each slab's far face, which DFT holds as they are. r²SCAN+rVV10 in our DFT code (PAW, 480 eV, dipole correction) relaxed up to 6 Å on each side of the interface, and the same atoms of each slab alone, for up to three pairs of endings. The values are those of the pair with the highest work of separation less the cost of its two cuts, which is the potential's less what the bare slabs gain in DFT. Band edges are those of the unstrained bulk crystals in HSE06, plus any spin–orbit shift from r²SCAN in VASP, lined up by the atoms' potentials in each slab's middle, and followed to the interface along any field there.", "check_against_measurements": {"summary": "The barriers were compared with published measurements on 249 pairs, whatever face was measured and with a pair's two barriers related by its measured gap, and were 0.45 eV off for electrons and 0.53 for holes (root mean square), with the largest misses on wide gaps. Their differences between two substrates under one metal beat predicting none, though for electrons only narrowly without the gaps of over 5 eV, but those between two metals on one substrate didn't: they were 0.44 eV off against 0.38, though 70% of those measured at 0.2 eV or more had the right sign. The works were compared with those of 62 pairs, mostly from liquid drops on ceramics or glass and then raised by 28% (the median by which the solid metals' calculated surface energies exceed their liquids' measured surface tensions), and were 0.76 J/m² too high on average, most of all on nitrides, SiC and diamond, and their differences were worse than predicting none (1.04 against 0.54 J/m²). The dipole is unchecked. Where two metals' barriers were calculated to differ by 0.65 eV or more, the measured difference was typically a third of that, so a ranking of metals is the calculation's, and may not hold in real contacts. The 25 electron barriers that were calculated at 0.6 eV or less, with 1.5 eV or more for holes, were 0.5 eV too low on average. About a fifth of the library was added after this comparison: most of its magnets, ordered alloys and semimetals, every crystal of over 24 atoms, and those with Pr, Nd or a noble gas. Eleven electron barriers with those metals, seven of them Cr's, were then 0.77 eV off, or 0.43 without Cr on BN, which was 2.2 eV too low. Three more were stopped unfinished.", "properties": {"electron barrier": {"bar": "missed, with an error in a change of substrate of 0.63 eV, against a bar of 0.40 and 1.31 for predicting no change", "least_change_taken_as_resolved": "0.65 eV"}, "hole barrier": {"bar": "missed, with an error in a change of substrate of 0.80 eV, against a bar of 0.40 and 1.71 for predicting no change", "least_change_taken_as_resolved": "0.8 eV"}}, "failed": {"a barrier's change between two metals on one substrate": "an error of 0.44 eV, against a bar of 0.40 and 0.38 for predicting no change", "work of separation": "an error in a change of 1.04 J/m², against a bar of 0.45 and 0.54 for predicting no change"}}, "warnings": ["Nothing tests how far the two crystals would react in time, or whether this interface could be grown. Other faces, endings or oxygen contents can give very different values."], "caution": "Some of these results are doubtful; see the notes after them.", "substrate": {"formula": "BaTiO3", "space_group": "R3m", "lattice_lengths_A": [5.654, 5.654, 6.944], "face": "(11-20)", "cells_in_the_ending": 1, "outer_planes_before_relaxing": "O, BaTiO at 1.4 Å, O₂ at 2.8 Å (the cut goes through a plane of O₂, and leaves it partly filled, with O)", "on_the_relaxed_bare_face": "each element's outermost atom lies at a depth of 0.0 Å for O, 1.0 Å for Ba and 1.2 Å for Ti", "hse06_gap_eV": 3.67, "r2scan_rvv10_gap_without_spin_orbit_coupling_eV": 2.6, "spin_orbit_coupling_included": true, "bare_ionisation_energy_eV": 7.01, "bare_electron_affinity_eV": 3.35}, "film": {"formula": "ZrC", "space_group": "Fm-3m", "lattice_lengths_A": [4.705, 4.705, 4.705], "face": "(100)", "cells_in_the_ending": 1, "outer_planes_before_relaxing": "ZrC, ZrC at 2.4 Å", "on_the_relaxed_bare_face": "each element's outermost atom lies at a depth of 0.0 Å for C and 0.1 Å for Zr", "note": "The lattice lengths are the unstrained crystal's, and the bare levels the strained film's.", "bare_work_function_eV": 4.14}, "fit": "6 cells of ZrC(100) on 3 of BaTiO₃(11-20), with [011] along [2-201], in 68.0 Å² and 165 atoms; the film is strained by +4.1% and −1.7% in the plane and −0.4% along its normal", "values": {"electron_barrier_eV": 0.23, "hole_barrier_eV": 3.43, "work_of_separation_J_per_m2": 1.12, "shortest_distance_across_A": 2.14, "interface_dipole_eV": 0.56}, "standard_errors": {"electron_barrier_eV": 0.2, "hole_barrier_eV": 0.2, "interface_dipole_eV": 0.2}, "definitions": {"electron_barrier_eV": "The substrate's conduction edge less the Fermi level.", "hole_barrier_eV": "The Fermi level less the substrate's valence edge.", "work_of_separation_J_per_m2": "The energy to part the interface into two relaxed slabs, with the film still strained.", "shortest_distance_across_A": "The shortest distance between an atom of the substrate and one of the film.", "interface_dipole_eV": "How far joining raises the film's levels against the substrate's, from where a common vacuum level puts them.", "standard_errors": "Rough allowances for tied endings, a field in a slab, charge in r²SCAN's bands or a semimetal's gap on the k-mesh. They aren't statistical, and leave out the method's own error."}, "search": ["the learned potential PET-MAD, with D3's dispersion, relaxed 32 placings, and has a work of separation of 1.31 J/m² for this one", "BaTiO₃ ends, before relaxing and in one cell of its face, in O, BaTiO at 1.4 Å, O₂ at 2.8 Å (the cut goes through a plane of O₂, and leaves it partly filled, with O)", "ZrC ends, before relaxing and in one cell of its face, in ZrC, ZrC at 2.4 Å"], "other_endings": [], "bonding": "shortest distance across 2.14 Å (Zr–O, the film's atom first); contacts within 1.17 times their covalent radii and 0.7 Å of both atoms' shortest: Zr–O 5.9 per nm² at 2.14–2.34 Å, C–Ba 2.9 per nm² at 3.15 Å, Zr–Ba 2.9 per nm² at 3.53–3.75 Å", "structure": {"cell_A": [[-3.986, 5.664, 0.0], [-8.018, -5.664, 0.0], [0.0, 0.0, 44.8]], "symbols": "O Ba Ti O O O Ba Ti O O O Ba Ti O O O Ba Ti O O O Ba Ti O O O Ba Ti O O O Ba Ti O O O Ba Ti O O O Ba Ti O O O Ba Ti O O O Ba Ti O O O Ba Ti O O O Ba Ti O O O Ba Ti O O O Ba Ti O O O Ba Ti O O O Ba Ti O O O Ba Ti O O O Ba Ti O O O Ba Ti O O O Ba Ti O O Zr C Zr C Zr C Zr C Zr C Zr C Zr C Zr C Zr C Zr C Zr C Zr C Zr C Zr C Zr C Zr C Zr C Zr C Zr C Zr C Zr C Zr C Zr C Zr C Zr C Zr C Zr C Zr C Zr C Zr C", "substrate_atoms": 105, "positions_from_the_learned_potential_A": [[-2.04, -1.43, 7.08], [-4.01, 5.64, 8.11], [-6.0, 3.03, 8.33], [-4.04, 2.67, 8.25], [-6.03, 4.16, 9.75], [-6.05, 1.24, 9.59], [-4.0, 2.82, 11.11], [-5.95, 0.08, 11.05], [-0.08, -0.05, 11.06], [-6.04, 1.34, 12.47], [-6.03, 4.17, 12.51], [-3.99, 5.66, 13.9], [-5.96, 2.89, 13.9], [-4.06, 2.77, 13.9], [-6.03, 4.17, 15.3], [-6.04, 1.34, 15.34], [-4.0, 2.83, 16.73], [-5.96, 0.05, 16.73], [-4.05, 5.6, 16.73], [-6.04, 1.34, 18.13], [-6.03, 4.17, 18.16], [-3.99, 5.66, 19.56], [-5.96, 2.89, 19.56], [-4.06, 2.77, 19.56], [-6.06, 4.17, 20.98], [-6.04, 1.35, 21.12], [-3.98, 2.77, 22.32], [-6.01, 0.01, 22.46], [-4.07, 5.54, 22.37], [-6.15, 1.4, 24.05], [-5.94, 4.07, 23.79], [-11.96, -0.02, 25.23], [-5.7, 2.92, 25.19], [-3.91, 2.66, 25.35], [-1.98, -1.33, 26.32], [-10.04, -1.43, 7.08], [-8.02, -0.02, 8.11], [-10.02, -2.63, 8.33], [-8.06, -3.0, 8.25], [-10.05, -1.51, 9.75], [-2.04, 1.24, 9.59], [-8.01, -2.84, 11.11], [-1.94, 0.08, 11.05], [-8.08, -0.05, 11.06], [-2.04, 1.34, 12.47], [-10.05, -1.49, 12.51], [-8.01, -0.0, 13.9], [-9.97, -2.78, 13.9], [-8.08, -2.89, 13.9], [-10.05, -1.49, 15.3], [-2.04, 1.34, 15.34], [-8.01, -2.84, 16.73], [-1.96, 0.05, 16.73], [-8.07, -0.06, 16.73], [-2.04, 1.34, 18.13], [-10.05, -1.49, 18.16], [-8.01, -0.0, 19.56], [-9.97, -2.78, 19.56], [-8.08, -2.89, 19.56], [-10.05, -1.52, 20.95], [-2.04, 1.32, 21.06], [-7.95, -2.85, 22.4], [-1.93, 0.02, 22.38], [-8.05, -0.06, 22.42], [-1.97, 1.25, 23.89], [-10.03, -1.56, 23.73], [-8.39, 0.43, 25.29], [-9.9, -2.73, 25.07], [-8.01, -3.04, 25.25], [-9.81, -1.5, 26.36], [-6.04, -1.43, 7.08], [-4.02, -0.02, 8.11], [-6.01, -2.63, 8.33], [-8.04, 2.67, 8.25], [-6.05, -1.51, 9.75], [-10.05, 1.24, 9.59], [-8.0, 2.82, 11.11], [-9.95, 0.08, 11.05], [-4.08, -0.05, 11.06], [-10.04, 1.34, 12.47], [-6.05, -1.49, 12.51], [-4.0, -0.0, 13.9], [-5.97, -2.78, 13.9], [-8.06, 2.77, 13.9], [-6.05, -1.49, 15.3], [-10.04, 1.34, 15.34], [-8.0, 2.83, 16.73], [-9.97, 0.05, 16.73], [-4.07, -0.06, 16.73], [-10.04, 1.34, 18.13], [-6.05, -1.49, 18.16], [-4.0, -0.0, 19.56], [-5.97, -2.78, 19.56], [-8.06, 2.77, 19.56], [-6.03, -1.47, 21.03], [-10.03, 1.34, 20.94], [-4.05, -2.84, 22.41], [-9.96, 0.05, 22.31], [-4.11, -0.06, 22.52], [-10.13, 1.24, 23.63], [-6.08, -1.47, 23.94], [-3.96, -0.08, 25.3], [-6.37, -2.16, 25.69], [-4.67, -2.76, 26.04], [-6.35, -0.48, 26.33], [-6.49, -0.01, 37.65], [-6.15, 2.35, 37.72], [-6.15, 2.35, 35.37], [-6.49, -0.01, 35.41], [-6.49, -0.01, 33.07], [-6.15, 2.35, 33.07], [-6.17, 2.37, 30.73], [-6.49, -0.03, 30.73], [-6.45, 0.0, 28.4], [-6.13, 2.27, 28.4], [-3.82, 1.88, 37.65], [-3.48, 4.24, 37.72], [-3.48, 4.24, 35.37], [-3.82, 1.88, 35.41], [-3.82, 1.88, 33.07], [-3.48, 4.24, 33.07], [-3.48, 4.24, 30.75], [-3.82, 1.89, 30.71], [-3.83, 1.9, 28.51], [-3.54, 4.29, 28.51], [-9.17, -1.9, 37.65], [-8.82, 0.46, 37.72], [-8.83, 0.47, 35.37], [-9.17, -1.9, 35.41], [-9.16, -1.9, 33.07], [-8.82, 0.47, 33.07], [-8.8, 0.46, 30.73], [-9.16, -1.9, 30.71], [-9.19, -1.89, 28.36], [-8.81, 0.49, 28.41], [-4.5, -2.84, 37.65], [-4.16, -0.48, 37.72], [-4.16, -0.48, 35.37], [-4.5, -2.84, 35.41], [-4.5, -2.84, 33.07], [-4.16, -0.48, 33.07], [-4.15, -0.5, 30.72], [-4.49, -2.84, 30.7], [-4.48, -2.88, 28.33], [-4.14, -0.43, 28.44], [-1.83, -0.95, 37.65], [-1.48, 1.41, 37.72], [-1.49, 1.41, 35.37], [-1.83, -0.95, 35.41], [-1.83, -0.95, 33.07], [-1.49, 1.41, 33.07], [-1.5, 1.42, 30.74], [-1.84, -0.95, 30.75], [-1.82, -0.94, 28.39], [-1.49, 1.41, 28.34], [-7.17, -4.73, 37.65], [-6.83, -2.37, 37.72], [-6.83, -2.37, 35.37], [-7.17, -4.73, 35.41], [-7.17, -4.73, 33.07], [-6.83, -2.37, 33.07], [-6.82, -2.35, 30.71], [-7.18, -4.71, 30.72], [-7.18, -4.73, 28.55], [-6.83, -2.43, 28.35]], "relaxed_positions_A": [[-2.04, -1.43, 7.08], [-4.01, 5.64, 8.11], [-6.0, 3.03, 8.33], [-4.04, 2.67, 8.25], [-6.03, 4.16, 9.75], [-6.05, 1.24, 9.59], [-4.0, 2.82, 11.11], [-5.95, 0.08, 11.05], [-0.08, -0.05, 11.06], [-6.04, 1.34, 12.47], [-6.03, 4.17, 12.51], [-3.99, 5.66, 13.9], [-5.96, 2.89, 13.9], [-4.06, 2.77, 13.9], [-6.03, 4.17, 15.3], [-6.04, 1.34, 15.34], [-4.0, 2.83, 16.73], [-5.96, 0.05, 16.73], [-4.05, 5.6, 16.73], [-6.04, 1.34, 18.13], [-6.03, 4.17, 18.16], [-3.99, 5.66, 19.56], [-5.96, 2.89, 19.56], [-4.06, 2.77, 19.56], [-6.06, 4.17, 20.95], [-6.04, 1.36, 21.09], [-3.99, 2.78, 22.32], [-6.0, 0.04, 22.48], [-4.07, 5.54, 22.36], [-6.14, 1.38, 24.01], [-5.98, 4.07, 23.76], [-11.93, -0.02, 25.25], [-5.72, 2.94, 25.19], [-3.92, 2.69, 25.29], [-1.96, -1.31, 26.3], [-10.04, -1.43, 7.08], [-8.02, -0.02, 8.11], [-10.02, -2.63, 8.33], [-8.06, -3.0, 8.25], [-10.05, -1.51, 9.75], [-2.04, 1.24, 9.59], [-8.01, -2.84, 11.11], [-1.94, 0.08, 11.05], [-8.08, -0.05, 11.06], [-2.04, 1.34, 12.47], [-10.05, -1.49, 12.51], [-8.01, -0.0, 13.9], [-9.97, -2.78, 13.9], [-8.08, -2.89, 13.9], [-10.05, -1.49, 15.3], [-2.04, 1.34, 15.34], [-8.01, -2.84, 16.73], [-1.96, 0.05, 16.73], [-8.07, -0.06, 16.73], [-2.04, 1.34, 18.13], [-10.05, -1.49, 18.16], [-8.01, -0.0, 19.56], [-9.97, -2.78, 19.56], [-8.08, -2.89, 19.56], [-10.05, -1.52, 20.93], [-2.04, 1.32, 21.04], [-7.94, -2.84, 22.39], [-1.93, 0.03, 22.38], [-8.05, -0.04, 22.39], [-1.97, 1.24, 23.88], [-10.02, -1.54, 23.71], [-8.37, 0.43, 25.29], [-9.89, -2.72, 25.06], [-8.0, -3.04, 25.21], [-9.78, -1.51, 26.35], [-6.04, -1.43, 7.08], [-4.02, -0.02, 8.11], [-6.01, -2.63, 8.33], [-8.04, 2.67, 8.25], [-6.05, -1.51, 9.75], [-10.05, 1.24, 9.59], [-8.0, 2.82, 11.11], [-9.95, 0.08, 11.05], [-4.08, -0.05, 11.06], [-10.04, 1.34, 12.47], [-6.05, -1.49, 12.51], [-4.0, -0.0, 13.9], [-5.97, -2.78, 13.9], [-8.06, 2.77, 13.9], [-6.05, -1.49, 15.3], [-10.04, 1.34, 15.34], [-8.0, 2.83, 16.73], [-9.97, 0.05, 16.73], [-4.07, -0.06, 16.73], [-10.04, 1.34, 18.13], [-6.05, -1.49, 18.16], [-4.0, -0.0, 19.56], [-5.97, -2.78, 19.56], [-8.06, 2.77, 19.56], [-6.03, -1.49, 20.99], [-10.04, 1.33, 20.92], [-4.06, -2.82, 22.4], [-9.95, 0.05, 22.31], [-4.1, -0.04, 22.49], [-10.11, 1.25, 23.63], [-6.08, -1.44, 23.88], [-3.96, -0.06, 25.3], [-6.35, -2.17, 25.64], [-4.64, -2.75, 26.0], [-6.34, -0.52, 26.31], [-6.51, -0.01, 37.66], [-6.16, 2.35, 37.73], [-6.16, 2.35, 35.38], [-6.51, -0.01, 35.42], [-6.5, -0.01, 33.08], [-6.16, 2.35, 33.08], [-6.18, 2.37, 30.73], [-6.51, -0.03, 30.73], [-6.45, -0.01, 28.4], [-6.14, 2.27, 28.38], [-3.83, 1.88, 37.66], [-3.49, 4.24, 37.73], [-3.49, 4.24, 35.38], [-3.83, 1.88, 35.42], [-3.83, 1.88, 33.08], [-3.49, 4.24, 33.08], [-3.49, 4.24, 30.75], [-3.83, 1.89, 30.72], [-3.83, 1.89, 28.51], [-3.55, 4.3, 28.5], [-9.18, -1.9, 37.66], [-8.84, 0.46, 37.73], [-8.84, 0.47, 35.38], [-9.18, -1.9, 35.42], [-9.18, -1.89, 33.08], [-8.84, 0.47, 33.08], [-8.81, 0.45, 30.73], [-9.17, -1.89, 30.73], [-9.21, -1.89, 28.38], [-8.84, 0.5, 28.4], [-4.51, -2.84, 37.66], [-4.17, -0.48, 37.73], [-4.17, -0.48, 35.38], [-4.51, -2.84, 35.42], [-4.51, -2.84, 33.08], [-4.17, -0.48, 33.08], [-4.16, -0.51, 30.72], [-4.5, -2.84, 30.7], [-4.5, -2.9, 28.33], [-4.15, -0.41, 28.43], [-1.84, -0.95, 37.66], [-1.5, 1.41, 37.73], [-1.5, 1.41, 35.38], [-1.84, -0.95, 35.42], [-1.84, -0.95, 33.08], [-1.5, 1.41, 33.08], [-1.51, 1.43, 30.75], [-1.85, -0.96, 30.75], [-1.83, -0.94, 28.41], [-1.5, 1.41, 28.37], [-7.19, -4.73, 37.66], [-6.84, -2.37, 37.73], [-6.84, -2.37, 35.38], [-7.18, -4.73, 35.42], [-7.18, -4.73, 33.08], [-6.84, -2.37, 33.08], [-6.83, -2.34, 30.72], [-7.19, -4.71, 30.73], [-7.19, -4.72, 28.56], [-6.85, -2.45, 28.36]], "largest_force_eV_per_A": 0.071}, "notes_on_the_results": {"known_limit": "Against measurements of liquid metals on crystals with a gap, this method's works of separation did worse than predicting no change. They are those of ideal, clean faces, and can be many times the measured ones, above all on diamond, SiC and nitrides. ", "warnings": ["BaTiO₃'s bare levels, and so the dipole, are those of its partly filled plane, and may be far from a real surface's. So may the line-up, where the crystals hardly bond.", "The Fermi level has reached r²SCAN's own conduction band, whose carriers hold it back, so the barriers are less sure. The edges are read just behind the relaxed atoms.", "The crystals have begun to react or mix, and the values include that. These atoms have lost at least half of their shortest bonds to their own crystal, and are bonded to the other: 1 O of BaTiO₃ (from Ti to Zr)."]}, "run_times": ["structure search with the learned potential PET-MAD and D3 (165 atoms): 379 s on 16 vCPUs (AMD EPYC).", "r²SCAN+rVV10 potentials and edges of a bulk crystal in our DFT code (5 atoms): 8 s on 16 vCPUs (Intel Xeon).", "HSE06 band edges of a bulk crystal in our DFT code (5 atoms): 6 s on 16 vCPUs (AMD EPYC).", "r²SCAN+rVV10 relaxation of a slab in our DFT code, 3 runs (60 to 165 atoms): 21 to 458 s each on 16 vCPUs (AMD EPYC, Intel Xeon).", "r²SCAN+rVV10 single point of a slab in our DFT code (165 atoms): 368 s on 60 vCPUs (Intel Xeon).", "r²SCAN+rVV10 single point of a slab in our DFT code, 2 runs (60 to 105 atoms): 82 to 377 s each on 16 vCPUs (Intel Xeon)."]}